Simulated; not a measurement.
{"formula": "CmI3", "space_group": "R-3", "property": "altermagnetism and spin splitting", "method": {"name": "r²SCAN+rVV10", "program": "dft", "known_error": "Its classing of a given order agreed with a second analysis for all 137 antiferromagnets in our tests, so it is as sure as the calculated order and structure."}, "notes": ["The values leave out spin–orbit coupling.", "The remaining notes are on the crystal's structure and ground state.", "Nearly all the compounds of Cm from which the hull is built are copies of like elements' compounds, so a missing competing phase is likelier than usual.", "The gap of a halide in r²SCAN+rVV10 is typically 25 to 35% too narrow, by our tests.", "With spin–orbit coupling a gap in r²SCAN+rVV10 is usually too narrow, so it needn't be nearer the real one than the gap without.", "r²SCAN+rVV10 can choose the wrong magnetic order, or give one to a crystal that really has none."], "values": {"is_altermagnet": false, "largest_spin_moment_within_a_sphere_μB": 6.82}, "structure": {"cell": {"a": 7.626, "c": 20.905}, "sites": [["Cm", "6c", 0, 0, 0.1663], ["I", "18f", 0.001, 0.3415, 0.4148]], "relaxed_in": "r²SCAN+rVV10", "starting_structure": "a guess, made by putting other elements into another crystal's structure, with its cell estimated from like compounds, by learned potentials and a fit to DFT's volumes"}, "ground_state": {"method": "r²SCAN+rVV10", "program": "dft", "energy_above_hull_meV_per_atom": 11, "magnetic_order": "antiferromagnetic"}, "notes_on_the_results": {"notes": ["In the calculated order, spins are opposed in all of the Cm–Cm pairs at 4.40 Å. The real crystal's pattern can be another.", "It isn't an altermagnet, since an inversion takes one spin's atoms to the other's, which makes the two spins' bands the same at every k-point. None of the orders that were searched is one.", "The remaining notes are on the crystal's structure and ground state.", "The crystal lies 11 meV per atom above another structure of this formula, one built by analogy with a form of CeI₃, in space group Cmcm."]}}